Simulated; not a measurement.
{"material": "P-3m1 AgScSe₂(10-10) on P4/nmm NdOCl(001)", "family": "junctions of semiconductors and insulators", "design": {"substrate": "NdOCl", "film": "AgScSe2", "fit": 1}, "method": "One abrupt interface between two stoichiometric slabs in vacuum, at 0 K, with the film strained to the substrate. Indices are on the axes of each space group's standard setting. Each crystal was relaxed beforehand in r²SCAN+rVV10 in VASP. The learned potential PET-MAD ranked its faces and endings, and with D3 chose the arrangement, and but for magnetic metals and some other magnets set the film's thinning and inner displacements and each slab's far face, which DFT holds as they are. r²SCAN+rVV10 in our DFT code (PAW, 480 eV, dipole correction) relaxed up to 6 Å on each side of the interface, and the same atoms of each slab alone, for up to three pairs of endings. The values are those of the pair with the highest work of separation less the cost of its two cuts, which is the potential's less what the bare slabs gain in DFT. Band edges are those of the unstrained bulk crystals in HSE06, plus any spin–orbit shift from r²SCAN in VASP, lined up by the atoms' potentials in each slab's middle, and followed to the interface along any field there.", "check_against_measurements": {"summary": "The valence offsets were compared with published measurements on 103 pairs, whatever face was measured, and the conduction offsets on 40, many of them derived from measured gaps. They were 0.91 and 0.93 eV off (root mean square). Half of the valence offsets were within 0.38 eV, but 19 missed by over 1 eV, and the worst by 3.9 eV. Sorted afterwards, those with a face that is said to be made neutral by a partly filled plane, or with a warning of a field, did no better than predicting no change, and those with a gap of over 6 eV were about 1.2 eV off. The work and the dipole are unchecked. About a fifth of the library was added after this comparison: most of its magnets, ordered alloys and semimetals, every crystal of over 24 atoms, and those with Pr, Nd or a noble gas.", "properties": {"valence offset": {"bar": "missed, with a mean error in a change of 0.92 eV, against a bar of 0.35 and 1.76 for predicting no change", "least_change_taken_as_resolved": "0.95 eV"}, "conduction offset": {"bar": "missed, with a mean error in a change of 0.70 eV, against a bar of 0.35 and 1.42 for predicting no change", "least_change_taken_as_resolved": "0.95 eV"}}}, "warnings": ["The 4f electrons of Nd are held in the core, as for a trivalent atom, by pslibrary's PAW files with an added f projector that was set by agreement with VASP.", "In real NdOCl, 4f levels can lie inside this gap, which may then be narrower by half an eV or more, and neither code has them.", "Nothing tests how far the two crystals would react in time, or whether this interface could be grown. Other faces, endings or oxygen contents can give very different values."], "substrate": {"formula": "NdOCl", "space_group": "P4/nmm", "lattice_lengths_A": [4.031, 4.031, 6.765], "face": "(001)", "cells_in_the_ending": 1, "outer_planes_before_relaxing": "Cl, Nd at 1.3 Å, O₂ at 2.5 Å", "on_the_relaxed_bare_face": "each element's outermost atom lies at a depth of 0.0 Å for Cl, 1.4 Å for Nd and 2.6 Å for O", "hse06_gap_eV": 5.94, "r2scan_rvv10_gap_without_spin_orbit_coupling_eV": 5.06, "spin_orbit_coupling_included": true, "bare_ionisation_energy_eV": 8.0, "bare_electron_affinity_eV": 2.06}, "film": {"formula": "AgScSe2", "space_group": "P-3m1", "lattice_lengths_A": [3.885, 3.885, 6.591], "face": "(10-10)", "cells_in_the_ending": 1, "outer_planes_before_relaxing": "Se, AgSc at 1.1 Å, Se at 2.2 Å", "on_the_relaxed_bare_face": "each element's outermost atom lies at a depth of 0.0 Å for Se, 1.0 Å for Sc and 1.2 Å for Ag", "note": "The lattice lengths are the unstrained crystal's, and the bare levels the strained film's.", "hse06_gap_eV": 1.35, "r2scan_rvv10_gap_without_spin_orbit_coupling_eV": 0.91, "spin_orbit_coupling_included": true, "bare_ionisation_energy_eV": 5.73, "bare_electron_affinity_eV": 4.38}, "fit": "3 cells of AgScSe₂(10-10) on 5 of NdOCl(001), with [1-210] along [100], in 81.3 Å² and 174 atoms; the film is strained by +3.8% and +1.9% in the plane and −2.2% along its normal", "values": {"valence_offset_eV": 2.53, "conduction_offset_eV": -2.06, "work_of_separation_J_per_m2": 0.56, "shortest_distance_across_A": 2.63, "interface_dipole_eV": 0.26, "alignment": "straddling (type I), with the lower conduction edge in AgScSe₂ and the higher valence edge in AgScSe₂"}, "standard_errors": {}, "definitions": {"valence_offset_eV": "The film's valence edge less the substrate's.", "conduction_offset_eV": "The film's conduction edge less the substrate's.", "work_of_separation_J_per_m2": "The energy to part the interface into two relaxed slabs, with the film still strained.", "shortest_distance_across_A": "The shortest distance between an atom of the substrate and one of the film.", "interface_dipole_eV": "How far joining raises the film's levels against the substrate's, from where a common vacuum level puts them."}, "search": ["the learned potential PET-MAD, with D3's dispersion, relaxed 32 placings, and has a work of separation of 0.56 J/m² for this one", "NdOCl ends, before relaxing and in one cell of its face, in Cl, Nd at 1.3 Å, O₂ at 2.5 Å", "AgScSe₂ ends, before relaxing and in one cell of its face, in Se, AgSc at 1.1 Å, Se at 2.2 Å", "the potential has no spin, and was given La in place of Nd"], "other_endings": [], "bonding": "shortest distance across 2.63 Å (Sc–Cl, the film's atom first); contacts within 1.17 times their covalent radii and 0.7 Å of both atoms' shortest: Sc–Cl 3.7 per nm² at 2.63–2.85 Å, Se–Nd 3.7 per nm² at 3.19–3.29 Å", "structure": {"cell_A": [[4.031, 0.0, 0.0], [0.0, 20.156, 0.0], [0.0, 0.0, 56.0]], "symbols": "Cl Nd O O Nd Cl Cl Nd O O Nd Cl Cl Nd O O Nd Cl Cl Nd O O Nd Cl Cl Nd O O Nd Cl Cl Nd O O Nd Cl Cl Nd O O Nd Cl Cl Nd O O Nd Cl Cl Nd O O Nd Cl Cl Nd O O Nd Cl Cl Nd O O Nd Cl Cl Nd O O Nd Cl Cl Nd O O Nd Cl Cl Nd O O Nd Cl Cl Nd O O Nd Cl Se Ag Sc Se Se Ag Sc Se Se Ag Sc Se Se Ag Sc Se Se Ag Sc Se Se Ag Sc Se Se Ag Sc Se Se Ag Sc Se Se Ag Sc Se Se Ag Sc Se Se Ag Sc Se Se Ag Sc Se Se Ag Sc Se Se Ag Sc Se Se Ag Sc Se Se Ag Sc Se Se Ag Sc Se Se Ag Sc Se Se Ag Sc Se Se Ag Sc Se Se Ag Sc Se", "substrate_atoms": 90, "positions_from_the_learned_potential_A": [[2.02, 0.0, 6.73], [0.0, 2.02, 8.17], [0.0, 0.0, 9.41], [2.02, 2.02, 9.41], [2.02, 0.0, 10.65], [0.0, 2.02, 12.04], [2.02, 0.0, 13.77], [0.0, 2.02, 15.1], [0.0, 0.0, 16.29], [2.02, 2.02, 16.29], [2.02, 0.0, 17.48], [0.0, 2.02, 18.81], [2.02, 0.0, 20.54], [0.0, 2.01, 22.05], [0.0, 0.01, 23.23], [2.02, 2.03, 23.33], [2.02, 20.06, 24.49], [4.03, 1.78, 26.14], [2.02, 4.03, 6.73], [0.0, 6.05, 8.17], [0.0, 4.03, 9.41], [2.02, 6.05, 9.41], [2.02, 4.03, 10.65], [0.0, 6.05, 12.04], [2.02, 4.03, 13.77], [0.0, 6.05, 15.1], [0.0, 4.03, 16.29], [2.02, 6.05, 16.29], [2.02, 4.03, 17.48], [0.0, 6.05, 18.81], [2.02, 4.03, 20.54], [0.0, 6.01, 21.94], [0.0, 4.03, 23.35], [2.02, 6.01, 23.2], [2.02, 4.07, 24.55], [4.03, 6.52, 25.78], [2.02, 8.06, 6.73], [0.0, 10.08, 8.17], [0.0, 8.06, 9.41], [2.02, 10.08, 9.41], [2.02, 8.06, 10.65], [0.0, 10.08, 12.04], [2.02, 8.06, 13.77], [0.0, 10.08, 15.1], [0.0, 8.06, 16.29], [2.02, 10.08, 16.29], [2.02, 8.06, 17.48], [0.0, 10.08, 18.81], [2.02, 8.06, 20.54], [0.0, 10.12, 21.88], [0.0, 8.07, 23.04], [2.02, 10.12, 23.1], [2.02, 8.14, 24.3], [4.03, 9.93, 25.73], [2.02, 12.1, 6.73], [0.0, 14.11, 8.17], [0.0, 12.09, 9.41], [2.02, 14.11, 9.41], [2.02, 12.1, 10.65], [0.0, 14.11, 12.04], [2.02, 12.09, 13.77], [0.0, 14.11, 15.1], [0.0, 12.09, 16.29], [2.02, 14.11, 16.29], [2.02, 12.09, 17.48], [0.0, 14.11, 18.81], [2.02, 12.09, 20.54], [4.03, 14.07, 21.9], [0.0, 12.1, 23.22], [2.02, 14.07, 23.17], [2.02, 12.08, 24.45], [4.03, 14.36, 25.92], [2.02, 16.13, 6.73], [0.0, 18.14, 8.17], [0.0, 16.13, 9.41], [2.02, 18.14, 9.41], [2.02, 16.13, 10.65], [0.0, 18.14, 12.04], [2.02, 16.12, 13.77], [0.0, 18.14, 15.1], [0.0, 16.12, 16.29], [2.02, 18.14, 16.29], [2.02, 16.12, 17.48], [0.0, 18.14, 18.81], [2.02, 16.12, 20.54], [0.0, 18.15, 21.89], [0.0, 16.08, 23.04], [2.02, 18.15, 23.08], [2.02, 16.12, 24.3], [0.0, 17.88, 25.49], [2.02, 15.65, 49.27], [0.01, 17.33, 48.03], [0.0, 14.32, 48.2], [2.01, 12.51, 47.32], [4.03, 15.52, 45.89], [2.01, 17.37, 44.99], [2.02, 13.9, 44.97], [4.03, 12.37, 43.89], [2.01, 15.44, 42.76], [4.03, 17.26, 41.68], [4.03, 13.9, 41.68], [2.02, 12.37, 40.6], [4.03, 15.44, 39.47], [2.02, 17.26, 38.39], [2.01, 13.9, 38.39], [4.03, 12.37, 37.32], [2.01, 15.44, 36.18], [4.03, 17.26, 35.1], [4.03, 13.9, 35.11], [2.02, 12.37, 34.03], [4.03, 15.44, 32.9], [2.0, 17.15, 31.72], [2.01, 13.89, 31.8], [4.03, 12.3, 30.83], [2.01, 15.32, 29.41], [0.01, 17.23, 28.73], [4.03, 13.56, 28.49], [2.02, 12.03, 27.67], [2.02, 8.94, 49.27], [0.01, 10.62, 48.03], [0.0, 7.6, 48.2], [2.01, 5.79, 47.32], [4.03, 8.8, 45.89], [2.01, 10.65, 44.99], [2.02, 7.18, 44.97], [4.03, 5.65, 43.89], [2.01, 8.72, 42.76], [4.03, 10.54, 41.68], [4.03, 7.18, 41.68], [2.02, 5.65, 40.6], [4.03, 8.72, 39.47], [2.02, 10.54, 38.39], [2.01, 7.18, 38.39], [4.03, 5.65, 37.32], [2.01, 8.72, 36.18], [4.03, 10.54, 35.1], [4.03, 7.18, 35.11], [2.02, 5.65, 34.03], [4.03, 8.72, 32.9], [2.02, 10.47, 31.89], [2.01, 7.16, 31.77], [4.03, 5.58, 30.9], [2.01, 8.34, 29.26], [4.03, 10.3, 28.77], [4.03, 6.56, 28.47], [2.01, 4.9, 27.71], [2.02, 2.22, 49.27], [0.01, 3.9, 48.03], [0.0, 0.88, 48.2], [2.01, 19.23, 47.32], [4.03, 2.08, 45.89], [2.01, 3.93, 44.99], [2.02, 0.47, 44.97], [4.03, 19.09, 43.89], [2.01, 2.0, 42.76], [4.03, 3.82, 41.68], [4.03, 0.46, 41.68], [2.02, 19.09, 40.6], [4.03, 2.0, 39.47], [2.02, 3.82, 38.39], [2.01, 0.46, 38.39], [4.03, 19.09, 37.32], [2.01, 2.0, 36.18], [4.03, 3.82, 35.1], [4.03, 0.46, 35.11], [2.02, 19.09, 34.03], [4.03, 2.0, 32.9], [2.01, 3.75, 31.88], [2.01, 0.43, 31.88], [4.03, 19.03, 30.86], [2.01, 1.88, 29.66], [4.03, 3.54, 28.9], [4.03, 0.3, 28.61], [2.02, 19.08, 27.67]], "relaxed_positions_A": [[2.02, 0.0, 6.73], [0.0, 2.02, 8.17], [0.0, 0.0, 9.41], [2.02, 2.02, 9.41], [2.02, 0.0, 10.65], [0.0, 2.02, 12.04], [2.02, 0.0, 13.77], [0.0, 2.02, 15.1], [0.0, 0.0, 16.29], [2.02, 2.02, 16.29], [2.02, 0.0, 17.48], [0.0, 2.02, 18.81], [2.02, 0.0, 20.54], [0.0, 2.0, 22.04], [0.0, -0.01, 23.15], [2.02, 2.01, 23.25], [2.02, 20.05, 24.37], [4.03, 1.75, 25.99], [2.02, 4.03, 6.73], [0.0, 6.05, 8.17], [0.0, 4.03, 9.41], [2.02, 6.05, 9.41], [2.02, 4.03, 10.65], [0.0, 6.05, 12.04], [2.02, 4.03, 13.77], [0.0, 6.05, 15.1], [0.0, 4.03, 16.29], [2.02, 6.05, 16.29], [2.02, 4.03, 17.48], [0.0, 6.05, 18.81], [2.02, 4.03, 20.54], [0.0, 6.01, 21.91], [0.0, 4.03, 23.27], [2.02, 6.02, 23.13], [2.02, 4.06, 24.41], [4.03, 6.65, 25.68], [2.02, 8.06, 6.73], [0.0, 10.08, 8.17], [0.0, 8.06, 9.41], [2.02, 10.08, 9.41], [2.02, 8.06, 10.65], [0.0, 10.08, 12.04], [2.02, 8.06, 13.77], [0.0, 10.08, 15.1], [0.0, 8.06, 16.29], [2.02, 10.08, 16.29], [2.02, 8.06, 17.48], [0.0, 10.08, 18.81], [2.02, 8.06, 20.54], [0.0, 10.12, 21.83], [0.0, 8.07, 22.94], [2.02, 10.13, 23.0], [2.02, 8.15, 24.15], [4.03, 9.96, 25.54], [2.02, 12.1, 6.73], [0.0, 14.11, 8.17], [0.0, 12.09, 9.41], [2.02, 14.11, 9.41], [2.02, 12.1, 10.65], [0.0, 14.11, 12.04], [2.02, 12.09, 13.77], [0.0, 14.11, 15.1], [0.0, 12.09, 16.29], [2.02, 14.11, 16.29], [2.02, 12.09, 17.48], [0.0, 14.11, 18.81], [2.02, 12.09, 20.54], [4.03, 14.07, 21.86], [0.0, 12.1, 23.13], [2.02, 14.06, 23.08], [2.02, 12.07, 24.3], [4.03, 14.4, 25.79], [2.02, 16.13, 6.73], [0.0, 18.14, 8.17], [0.0, 16.13, 9.41], [2.02, 18.14, 9.41], [2.02, 16.13, 10.65], [0.0, 18.14, 12.04], [2.02, 16.12, 13.77], [0.0, 18.14, 15.1], [0.0, 16.12, 16.29], [2.02, 18.14, 16.29], [2.02, 16.12, 17.48], [0.0, 18.14, 18.81], [2.02, 16.12, 20.54], [0.0, 18.15, 21.85], [0.0, 16.08, 22.95], [2.02, 18.15, 23.0], [2.02, 16.12, 24.15], [0.0, 17.83, 25.39], [2.02, 15.66, 49.12], [0.01, 17.34, 47.88], [0.0, 14.33, 48.05], [2.02, 12.52, 47.18], [4.03, 15.53, 45.75], [2.02, 17.37, 44.85], [2.02, 13.91, 44.82], [4.03, 12.37, 43.75], [2.01, 15.44, 42.62], [4.03, 17.27, 41.53], [4.03, 13.91, 41.54], [2.02, 12.37, 40.46], [4.03, 15.44, 39.33], [2.02, 17.27, 38.24], [2.02, 13.91, 38.25], [4.03, 12.37, 37.17], [2.01, 15.44, 36.04], [4.03, 17.27, 34.96], [4.03, 13.91, 34.96], [2.02, 12.37, 33.88], [4.03, 15.44, 32.75], [2.01, 17.16, 31.52], [2.02, 13.9, 31.65], [4.03, 12.3, 30.68], [2.02, 15.32, 29.26], [0.01, 17.23, 28.58], [4.03, 13.56, 28.32], [2.02, 12.04, 27.49], [2.02, 8.94, 49.12], [0.01, 10.62, 47.88], [0.0, 7.61, 48.05], [2.02, 5.8, 47.18], [4.03, 8.81, 45.75], [2.02, 10.66, 44.85], [2.02, 7.19, 44.82], [4.03, 5.66, 43.75], [2.01, 8.73, 42.62], [4.03, 10.55, 41.53], [4.03, 7.19, 41.54], [2.02, 5.66, 40.46], [4.03, 8.73, 39.33], [2.02, 10.55, 38.24], [2.02, 7.19, 38.25], [4.03, 5.66, 37.17], [2.01, 8.73, 36.04], [4.03, 10.55, 34.96], [4.03, 7.19, 34.96], [2.02, 5.66, 33.88], [4.03, 8.73, 32.75], [2.02, 10.48, 31.74], [2.01, 7.17, 31.63], [4.03, 5.57, 30.77], [2.01, 8.33, 29.12], [4.03, 10.28, 28.62], [4.03, 6.54, 28.31], [2.02, 4.88, 27.53], [2.02, 2.22, 49.12], [0.01, 3.9, 47.88], [0.0, 0.89, 48.05], [2.02, 19.24, 47.18], [4.03, 2.09, 45.75], [2.02, 3.94, 44.85], [2.02, 0.47, 44.82], [4.03, 19.09, 43.75], [2.01, 2.01, 42.62], [4.03, 3.83, 41.53], [4.03, 0.47, 41.54], [2.02, 19.09, 40.46], [4.03, 2.01, 39.33], [2.02, 3.83, 38.24], [2.02, 0.47, 38.25], [4.03, 19.09, 37.17], [2.01, 2.01, 36.04], [4.03, 3.83, 34.96], [4.03, 0.47, 34.96], [2.02, 19.09, 33.88], [4.03, 2.01, 32.75], [2.01, 3.75, 31.74], [2.01, 0.43, 31.73], [4.03, 19.03, 30.72], [2.01, 1.9, 29.54], [4.03, 3.55, 28.81], [4.03, 0.33, 28.47], [2.02, 19.12, 27.53]], "largest_force_eV_per_A": 0.068}, "run_times": ["structure search with the learned potential PET-MAD and D3 (174 atoms): 185 s on 16 vCPUs (AMD EPYC).", "r²SCAN+rVV10 potentials and edges of a bulk crystal in our DFT code, 2 runs (4 to 6 atoms): 3 to 5 s each on 16 vCPUs (AMD EPYC).", "HSE06 band edges of a bulk crystal in our DFT code (6 atoms): 30 s on 16 vCPUs (Intel Xeon).", "HSE06 band edges of a bulk crystal in our DFT code (4 atoms): 14 s on 16 vCPUs (AMD EPYC).", "r²SCAN+rVV10 relaxation of a slab in our DFT code, 3 runs (84 to 174 atoms): 86 to 1,036 s each on 16 vCPUs (Intel Xeon).", "r²SCAN+rVV10 single point of a slab in our DFT code, 3 runs (84 to 174 atoms): 122 to 793 s each on 16 vCPUs (Intel Xeon)."]}